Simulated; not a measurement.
{"formula": "Ba4WN4I2", "space_group": "P2_1", "property": "orbital make-up of the electronic states", "method": {"name": "r²SCAN+rVV10, with Löwdin's projections of the states", "program": "our DFT code", "known_error": "In our tests on 61 crystals, our DFT code and VASP agreed within 0.05 eV on a centre and 1 point on a share nine times in ten, but another choice of orbitals often changes a share by 10 to 60% of itself, and typically moves a centre by 0.1 eV, or by 0.3 for an early metal's d and 0.7 for a metal's p."}, "notes": ["Our DFT code projects the states on free atoms' orbitals, made orthogonal by Löwdin's method, and our own script averages over energy, so counts and shares are approximate.", "A shell's centre is the mean energy of the middle 80% of its filled states, over all its element's atoms, and its marks are the means around their 10% and 90% points. Its count includes its share of the bonds, so a formally empty shell has one too.", "What a shell has below the lowest energy that is counted, as in the 2s bands of N, O and F, is left out, so its count can be short.", "Energies are from the valence-band top, and states are counted down to −12 eV, or −17 for Ba 5p. A shell may have gaps between its marks, so its centre is a mean and needn't be a level. Weight in a distant band can pull a mark far out, and the centre too.", "The shares of the highest filled and the lowest empty state are means over any states that are degenerate with them. Those within 0.3 eV can differ, since a flatter band nearby can outweigh that state.", "The rest of the states lies in shells that aren't named, such as most elements' outer s, or in no orbital, as between the atoms. At the lowest empty state it is so large that the named shells are a poor description. Most metals' empty p shells aren't projected on, so their neighbours' counts and shares take in part of that weight.", "The empty d shell of Ba is projected on for the shares, and not for the counts.", "The d shell of Ba is wide enough to take in part of the neighbours' states, so its weight in the filled states can be too high.", "These states are calculated without spin–orbit coupling, which would split Ba 5p, I 5p and W 5d.", "The remaining notes are on the crystal's structure and ground state.", "The gap in r²SCAN+rVV10 is typically 20 to 30% too narrow, by our tests."], "values": {"filled_shells": {"Ba 5p": {"electrons_per_atom": 6.0, "centre_eV": -12.14, "lower_mark_eV": -13.5, "upper_mark_eV": -11.2}, "W 5d": {"electrons_per_atom": 4.0, "centre_eV": -2.81, "lower_mark_eV": -7.0, "upper_mark_eV": -2.4}, "N 2p": {"electrons_per_atom": 4.4, "centre_eV": -1.44, "lower_mark_eV": -3.0, "upper_mark_eV": -0.2}, "I 5p": {"electrons_per_atom": 5.7, "centre_eV": -2.69, "lower_mark_eV": -3.4, "upper_mark_eV": -1.9}}, "shares_within_0.3_eV_of_the_valence_band_top_percent": {"N 2p": 85, "Ba 5d": 10, "I 5p": 1, "the rest": 4}, "shares_within_0.3_eV_of_the_conduction_band_bottom_percent": {"Ba 5d": 63, "W 5d": 7, "N 2p": 5, "I 5p": 1, "the rest": 23}, "shares_of_the_highest_filled_state_percent": {"N 2p": 89, "Ba 5d": 6, "I 5p": 1, "the rest": 5}, "shares_of_the_lowest_empty_state_percent": {"Ba 5d": 21, "W 5d": 3, "N 2p": 2, "the rest": 74}}, "structure": {"cell": {"a": 8.463, "b": 6.317, "c": 11.579, "beta": 97.55}, "sites": [["Ba", "2a", 0.0029, 0, 0.3737], ["Ba", "2a", 0.2425, 0.4498, 0.1268], ["Ba", "2a", 0.2627, 0.9813, 0.6913], ["Ba", "2a", 0.4414, 0.9503, 0.4047], ["W", "2a", 0.2269, 0.4748, 0.4112], ["N", "2a", 0.0573, 0.4343, 0.2955], ["N", "2a", 0.2117, 0.7242, 0.4992], ["N", "2a", 0.2411, 0.2389, 0.5101], ["N", "2a", 0.4101, 0.4961, 0.3374], ["I", "2a", 0.1214, 0.9494, 0.0843], ["I", "2a", 0.3747, 0.4887, 0.8477]], "relaxed_in": "r²SCAN+rVV10", "starting_structure": "a guess, made by putting other elements into another crystal's structure, and relaxing or resizing it with learned potentials"}, "ground_state": {"method": "r²SCAN+rVV10", "program": "our DFT code", "energy_above_hull_meV_per_atom": 0, "magnetic_order": "none"}, "notes_on_the_results": {"notes": ["The highest energy at which Ba 5p holds most of the states is −10.95 eV, and the next band begins 7.35 eV above that."]}, "run_times": {"this_property": ["Our DFT code, r²SCAN+rVV10 single point with density of states, 2 runs (22 atoms, 36 k-points, 315-point k-mesh for the density of states): 5.0 to 6.4 min each on 16 vCPUs (Intel Xeon).", "Of these, the runs added for the analysis of the shells (methods run: r²SCAN+rVV10) used 79 vCPU-minutes.", "Of these, the runs added for the analysis of the band edges (methods run: r²SCAN+rVV10) used 1.7 vCPU-hours.", "A calculation may also rest on runs that weren't added for it."]}}